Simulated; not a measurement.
{"series": "Adsorption of HCl on the hydroxylated (100) faces of Si and Ge, beyond DFT", "what_changes": "the share of Ge", "about": "These values are gathered from the members' own records, and the series may have further members that aren't given here. A pair of members is compared in the methods that have both. The methods disagree on it if two put it in opposite orders, each by more than any stated margin, and it's otherwise too close to tell if one is within that margin. Signs are counted likewise. A percentage is null where the mean size is within the margin. Agreement between methods doesn't show that they're right.", "quantities": [{"quantity": "adsorption energy, in eV", "methods_and_checks": ["Plane-wave PAW DFT, with one adsorbate in a periodic slab's cell. A learned potential proposed the poses, r²SCAN+rVV10 relaxed the best, and the other functionals took its lowest structure, which they relaxed again on metals and left as it was elsewhere, so another form may be lower in them. Each value is for the lowest structure found in which the adsorbate stays whole, counted from the clean slab and the free adsorbate, and is negative for binding. A member that reacted in every start, or in effect in its lowest structure, is missing. Reactions weren't searched for and no barrier was calculated, so a member with no remark on a lower product may be only metastable too. Members can also differ in their cell, as each one's coverage shows, and unlike surfaces in their slab's thickness and in how fully they're ended. The methods beyond DFT are single points on r²SCAN+rVV10's structures. The RPA takes the whole slab and PBEsol's orbitals, and rSE adds renormalised single excitations. A CCSD(T)-corrected value is RPA+rSE's on the slab, or failing that r²SCAN+rVV10's, plus CCSD(T)'s difference from it on a capped cluster."], "members": [{"member": "Si(100)-(2×1), with one OH and one H on each dimer, and every OH on the same side of the row", "note": "0.8 per nm²; hydrogen-bonded; counted from a metastable form of the clean slab; in r²SCAN+rVV10 its class is unchecked against measurements; in CCSD(T) its class is unchecked against measurements", "CCSD(T)-corrected": -0.43, "RPA+rSE": -0.47, "RPA": -0.34, "r²SCAN+rVV10": -0.53, "rev-vdW-DF2": -0.52, "RPBE-D3": -0.44, "HSE06-D3": -0.54, "ωB97M-V": -0.46}, {"member": "Si₀.₅Ge₀.₅(100), with OH on each dimer's Si and H on its Ge, on alternate sides of the row", "note": "0.8 per nm²; hydrogen-bonded; in r²SCAN+rVV10 its class is unchecked against measurements; in RPA+rSE its class is unchecked against measurements", "RPA+rSE": -0.44, "RPA": -0.36, "r²SCAN+rVV10": -0.49, "rev-vdW-DF2": -0.48, "RPBE-D3": -0.43, "HSE06-D3": -0.52, "ωB97M-V": -0.44}, {"member": "Ge(100)-(2×1), with one OH and one H on each dimer, and every OH on the same side of the row", "note": "0.8 per nm²; hydrogen-bonded; the search also met a lower product of a reaction, at -1.23 eV in r²SCAN+rVV10; in r²SCAN+rVV10 its class is unchecked against measurements; in RPA+rSE its class is unchecked against measurements", "RPA+rSE": -0.37, "RPA": -0.23, "r²SCAN+rVV10": -0.41, "rev-vdW-DF2": -0.39, "RPBE-D3": -0.32, "HSE06-D3": -0.39, "ωB97M-V": -0.35}], "agreement": {"margin": 0.05, "all methods": {"on_each_member's_sign": {"agree": 3, "disagree": 0}, "on_each_pair's_order": {"agree": 2, "disagree": 0, "too_close_to_tell": 1}}, "RPA against RPA+rSE": {"on_each_member's_sign": {"agree": 3, "disagree": 0}, "on_each_pair's_order": {"agree": 2, "disagree": 0, "too_close_to_tell": 1}, "mean_difference": 0.117, "mean_absolute_difference_as_percent_of_the_mean_size": 27.3, "mean_absolute_difference_in_changes_between_members_as_percent_of_their_mean_size": 60.0}, "r²SCAN+rVV10 against RPA+rSE": {"on_each_member's_sign": {"agree": 3, "disagree": 0}, "on_each_pair's_order": {"agree": 2, "disagree": 0, "too_close_to_tell": 1}, "mean_difference": -0.05, "mean_absolute_difference_as_percent_of_the_mean_size": 11.7, "mean_absolute_difference_in_changes_between_members_as_percent_of_their_mean_size": 20.0}, "rev-vdW-DF2 against RPA+rSE": {"on_each_member's_sign": {"agree": 3, "disagree": 0}, "on_each_pair's_order": {"agree": 2, "disagree": 0, "too_close_to_tell": 1}, "mean_difference": -0.0367, "mean_absolute_difference_as_percent_of_the_mean_size": 8.6, "mean_absolute_difference_in_changes_between_members_as_percent_of_their_mean_size": 30.0}, "RPBE-D3 against RPA+rSE": {"on_each_member's_sign": {"agree": 3, "disagree": 0}, "on_each_pair's_order": {"agree": 2, "disagree": 0, "too_close_to_tell": 1}, "mean_difference": 0.03, "mean_absolute_difference_as_percent_of_the_mean_size": 7.0, "mean_absolute_difference_in_changes_between_members_as_percent_of_their_mean_size": 40.0}, "HSE06-D3 against RPA+rSE": {"on_each_member's_sign": {"agree": 3, "disagree": 0}, "on_each_pair's_order": {"agree": 2, "disagree": 0, "too_close_to_tell": 1}, "mean_difference": -0.0567, "mean_absolute_difference_as_percent_of_the_mean_size": 13.3, "mean_absolute_difference_in_changes_between_members_as_percent_of_their_mean_size": 60.0}, "ωB97M-V against RPA+rSE": {"on_each_member's_sign": {"agree": 3, "disagree": 0}, "on_each_pair's_order": {"agree": 2, "disagree": 0, "too_close_to_tell": 1}, "mean_difference": 0.01, "mean_absolute_difference_as_percent_of_the_mean_size": 2.3, "mean_absolute_difference_in_changes_between_members_as_percent_of_their_mean_size": 20.0}}}]}